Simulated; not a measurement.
{"formula": "Ti2Ni2Ga", "space_group": "P4_2/mnm", "property": "Bader charges", "method": {"name": "r²SCAN, with Bader's analysis of the density", "program": "our DFT code", "known_error": "In our tests on over 100 crystals, our DFT code's and VASP's mean charges of an element differed by 0.01 e in the median, and by about 0.3 e at most, in perchlorates, where our DFT code's match a calculation with all the electrons."}, "notes": ["A Bader charge is not an oxidation state: in a salt it's usually smaller, and in an alloy it also counts how the atoms share the space.", "Our own script averages the atoms' charges, and gives any maximum of the density on a bond between two like atoms of a non-metal or metalloid to those atoms.", "Electrons between the atoms, as in an electride, count as an atom's unless the density has a maximum there."], "structure": {"cell": {"a": 6.648, "c": 6.168}, "sites": [["Ti", "4f", 0.1559, 0.1559, 0], ["Ti", "4g", 0.3139, 0.6861, 0], ["Ni", "8j", 0.3712, 0.3712, 0.2164], ["Ga", "4d", 0, 0.5, 0.25]], "relaxed_in": "r²SCAN", "starting_structure": "a guess, made by putting other elements into another crystal's structure, and relaxing or resizing it with learned potentials"}, "values": {"mean_charges_e": {"Ti": 1.38, "Ni": -1.17, "Ga": -0.42}, "mean_basin_volumes_Å3": {"Ti": 10.0, "Ni": 15.5, "Ga": 17.3}}, "ground_state": {"method": "r²SCAN", "program": "our DFT code", "energy_above_hull_meV_per_atom": 0, "magnetic_order": "none"}, "run_times": {"this_property": ["Our DFT code, r²SCAN single point with Bader charges (20 atoms, 320 k-points): 41 s on 16 vCPUs (Intel Xeon)."]}}